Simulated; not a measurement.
{"series": "Adsorption of the fluorocarbons on Si(100)-(2×1), with one H on each dimer atom", "what_changes": "the carbon frame", "about": "These values are gathered from the members' own records, and the series may have further members that aren't given here. A pair of members is compared in the methods that have both. The methods disagree on it if two put it in opposite orders, each by more than any stated margin, and it's otherwise too close to tell if one is within that margin. Signs are counted likewise. A percentage is null where the mean size is within the margin. Agreement between methods doesn't show that they're right.", "quantities": [{"quantity": "adsorption energy, in eV", "methods_and_checks": ["Plane-wave PAW DFT, with one adsorbate in a periodic slab's cell. A learned potential proposed the poses, r²SCAN+rVV10 relaxed the best, and the other functionals took its lowest structure, which they relaxed again on metals and left as it was elsewhere, so another form may be lower in them. Each value is for the lowest structure found in which the adsorbate stays whole, counted from the clean slab and the free adsorbate, and is negative for binding. A member that reacted in every start, or in effect in its lowest structure, is missing. Reactions weren't searched for and no barrier was calculated, so a member with no remark on a lower product may be only metastable too. Members can also differ in their cell, as each one's coverage shows, and unlike surfaces in their slab's thickness and in how fully they're ended."], "members": [{"member": "CF4", "note": "0.8 per nm²; no bond to the surface; its class is unchecked against measurements", "r²SCAN+rVV10": -0.18, "rev-vdW-DF2": -0.14, "RPBE-D3": -0.09, "HSE06-D3": -0.14, "ωB97M-V": -0.2}, {"member": "C4F6", "note": "0.8 per nm²; no bond to the surface; the search also met a lower product of a reaction, at -2.51 eV in r²SCAN+rVV10; its class is unchecked against measurements", "r²SCAN+rVV10": -0.32, "rev-vdW-DF2": -0.27, "RPBE-D3": -0.2, "HSE06-D3": -0.3, "ωB97M-V": -0.37}, {"member": "C4F8", "note": "0.8 per nm²; no bond to the surface; its class is unchecked against measurements", "r²SCAN+rVV10": -0.3, "rev-vdW-DF2": -0.24, "RPBE-D3": -0.15, "HSE06-D3": -0.23, "ωB97M-V": -0.34}], "agreement": {"margin": 0.05, "all methods": {"on_each_member's_sign": {"agree": 3, "disagree": 0}, "on_each_pair's_order": {"agree": 2, "disagree": 0, "too_close_to_tell": 1}}, "rev-vdW-DF2 against r²SCAN+rVV10": {"on_each_member's_sign": {"agree": 3, "disagree": 0}, "on_each_pair's_order": {"agree": 2, "disagree": 0, "too_close_to_tell": 1}, "mean_difference": 0.05, "mean_absolute_difference_as_percent_of_the_mean_size": 18.7, "mean_absolute_difference_in_changes_between_members_as_percent_of_their_mean_size": 14.3}, "RPBE-D3 against r²SCAN+rVV10": {"on_each_member's_sign": {"agree": 3, "disagree": 0}, "on_each_pair's_order": {"agree": 2, "disagree": 0, "too_close_to_tell": 1}, "mean_difference": 0.12, "mean_absolute_difference_as_percent_of_the_mean_size": 45.0, "mean_absolute_difference_in_changes_between_members_as_percent_of_their_mean_size": 42.9}, "HSE06-D3 against r²SCAN+rVV10": {"on_each_member's_sign": {"agree": 3, "disagree": 0}, "on_each_pair's_order": {"agree": 2, "disagree": 0, "too_close_to_tell": 1}, "mean_difference": 0.0433, "mean_absolute_difference_as_percent_of_the_mean_size": 16.2, "mean_absolute_difference_in_changes_between_members_as_percent_of_their_mean_size": 35.7}, "ωB97M-V against r²SCAN+rVV10": {"on_each_member's_sign": {"agree": 3, "disagree": 0}, "on_each_pair's_order": {"agree": 2, "disagree": 0, "too_close_to_tell": 1}, "mean_difference": -0.0367, "mean_absolute_difference_as_percent_of_the_mean_size": 13.8, "mean_absolute_difference_in_changes_between_members_as_percent_of_their_mean_size": 21.4}}}]}